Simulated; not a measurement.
{"series": "Adsorption of O3 on hydroxylated Al₂O₃", "what_changes": "its form and face", "about": "These values are gathered from the members' own records, and the series may have further members that aren't given here. A pair of members is compared in the methods that have both. The methods disagree on it if two put it in opposite orders, each by more than any stated margin, and it's otherwise too close to tell if one is within that margin. Signs are counted likewise. A percentage is null where the mean size is within the margin. Agreement between methods doesn't show that they're right.", "quantities": [{"quantity": "adsorption energy, in eV", "methods_and_checks": ["Plane-wave PAW DFT, with one adsorbate in a periodic slab's cell. A learned potential proposed the poses, r²SCAN+rVV10 relaxed the best, and the other functionals took its lowest structure, which they relaxed again on metals and left as it was elsewhere, so another form may be lower in them. Each value is for the lowest structure found in which the adsorbate stays whole, counted from the clean slab and the free adsorbate, and is negative for binding. A member that reacted in every start, or in effect in its lowest structure, is missing. Reactions weren't searched for and no barrier was calculated, so a member with no remark on a lower product may be only metastable too. Members can also differ in their cell, as each one's coverage shows, and unlike surfaces in their slab's thickness and in how fully they're ended."], "members": [{"member": "hydroxylated α-Al₂O₃(0001), with 15.3 bridging OH per nm²", "note": "0.7 per nm²; hydrogen-bonded; its class is unchecked against measurements; its own record has a doubt", "r²SCAN+rVV10": -0.46, "rev-vdW-DF2": -0.43, "RPBE-D3": -0.38, "HSE06-D3": -0.26}, {"member": "hydroxylated α-Al₂O₃(1-102), with 4.1 terminal OH and 4.1 bridging OH per nm²", "note": "0.8 per nm²; O bonded to the surface's Al at 1.96 Å; counted from a metastable form of the clean slab; its class is unchecked against measurements", "r²SCAN+rVV10": -1.06, "rev-vdW-DF2": -0.9, "RPBE-D3": -0.68, "HSE06-D3": -0.6, "ωB97M-V": -0.66}, {"member": "amorphous Al₂O₃ with 7.2 OH per nm²", "note": "0.9 per nm²; hydrogen-bonded, reaching below the outermost atoms; counted from a metastable form of the clean slab; its class is unchecked against measurements", "r²SCAN+rVV10": -0.63, "rev-vdW-DF2": -0.5, "RPBE-D3": -0.4, "HSE06-D3": -0.34, "ωB97M-V": -0.44}], "agreement": {"margin": 0.05, "all methods": {"on_each_member's_sign": {"agree": 3, "disagree": 0}, "on_each_pair's_order": {"agree": 2, "disagree": 0, "too_close_to_tell": 1}}, "rev-vdW-DF2 against r²SCAN+rVV10": {"on_each_member's_sign": {"agree": 3, "disagree": 0}, "on_each_pair's_order": {"agree": 3, "disagree": 0}, "mean_difference": 0.107, "mean_absolute_difference_as_percent_of_the_mean_size": 14.9, "mean_absolute_difference_in_changes_between_members_as_percent_of_their_mean_size": 21.7}, "RPBE-D3 against r²SCAN+rVV10": {"on_each_member's_sign": {"agree": 3, "disagree": 0}, "on_each_pair's_order": {"agree": 2, "disagree": 0, "too_close_to_tell": 1}, "mean_difference": 0.23, "mean_absolute_difference_as_percent_of_the_mean_size": 32.1, "mean_absolute_difference_in_changes_between_members_as_percent_of_their_mean_size": 50.0}, "HSE06-D3 against r²SCAN+rVV10": {"on_each_member's_sign": {"agree": 3, "disagree": 0}, "on_each_pair's_order": {"agree": 3, "disagree": 0}, "mean_difference": 0.317, "mean_absolute_difference_as_percent_of_the_mean_size": 44.2, "mean_absolute_difference_in_changes_between_members_as_percent_of_their_mean_size": 43.3}, "ωB97M-V against r²SCAN+rVV10": {"on_each_member's_sign": {"agree": 2, "disagree": 0}, "on_each_pair's_order": {"agree": 1, "disagree": 0}, "mean_difference": 0.295, "mean_absolute_difference_as_percent_of_the_mean_size": 34.9, "mean_absolute_difference_in_changes_between_members_as_percent_of_their_mean_size": 48.8}}}]}